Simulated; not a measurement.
{"material": "P6₃/mmc NiAs(10-10) on F-43m ZnSe(110)", "family": "metals on semiconductors and insulators", "design": {"substrate": "ZnSe", "film": "NiAs", "fit": 1}, "method": "One abrupt interface between two stoichiometric slabs in vacuum, at 0 K, with the film strained to the substrate. Indices are on the axes of each space group's standard setting. Each crystal was relaxed beforehand in r²SCAN+rVV10 in VASP. The learned potential PET-MAD ranked its faces and endings, and with D3 chose the arrangement, and but for magnetic metals and some other magnets set the film's thinning and inner displacements and each slab's far face, which DFT holds as they are. r²SCAN+rVV10 in our DFT code (PAW, 480 eV, dipole correction) relaxed up to 6 Å on each side of the interface, and the same atoms of each slab alone, for up to three pairs of endings. The values are those of the pair with the highest work of separation less the cost of its two cuts, which is the potential's less what the bare slabs gain in DFT. Band edges are those of the unstrained bulk crystals in HSE06, plus any spin–orbit shift from r²SCAN in VASP, lined up by the atoms' potentials in each slab's middle, and followed to the interface along any field there.", "check_against_measurements": {"summary": "The barriers were compared with published measurements on 249 pairs, whatever face was measured and with a pair's two barriers related by its measured gap, and were 0.45 eV off for electrons and 0.53 for holes (root mean square), with the largest misses on wide gaps. Their differences between two substrates under one metal beat predicting none, though for electrons only narrowly without the gaps of over 5 eV, but those between two metals on one substrate didn't: they were 0.44 eV off against 0.38, though 70% of those measured at 0.2 eV or more had the right sign. The works were compared with those of 62 pairs, mostly from liquid drops on ceramics or glass and then raised by 28% (the median by which the solid metals' calculated surface energies exceed their liquids' measured surface tensions), and were 0.76 J/m² too high on average, most of all on nitrides, SiC and diamond, and their differences were worse than predicting none (1.04 against 0.54 J/m²). The dipole is unchecked. Where two metals' barriers were calculated to differ by 0.65 eV or more, the measured difference was typically a third of that, so a ranking of metals is the calculation's, and may not hold in real contacts. The 25 electron barriers that were calculated at 0.6 eV or less, with 1.5 eV or more for holes, were 0.5 eV too low on average. About a fifth of the library was added after this comparison: most of its magnets, ordered alloys and semimetals, every crystal of over 24 atoms, and those with Pr, Nd or a noble gas. Eleven electron barriers with those metals, seven of them Cr's, were then 0.77 eV off, or 0.43 without Cr on BN, which was 2.2 eV too low. Three more were stopped unfinished.", "properties": {"electron barrier": {"bar": "missed, with an error in a change of substrate of 0.63 eV, against a bar of 0.40 and 1.31 for predicting no change", "least_change_taken_as_resolved": "0.65 eV"}, "hole barrier": {"bar": "missed, with an error in a change of substrate of 0.80 eV, against a bar of 0.40 and 1.71 for predicting no change", "least_change_taken_as_resolved": "0.8 eV"}}, "failed": {"a barrier's change between two metals on one substrate": "an error of 0.44 eV, against a bar of 0.40 and 0.38 for predicting no change", "work of separation": "an error in a change of 1.04 J/m², against a bar of 0.45 and 0.54 for predicting no change"}}, "known_limit": "Against measurements of liquid metals on crystals with a gap, this method's works of separation did worse than predicting no change. They are those of ideal, clean faces, and can be many times the measured ones, above all on diamond, SiC and nitrides. Our DFT code often warns that a k-mesh, which is shifted off Γ, lacks the crystal's symmetry. For 107 bulk crystals with that warning, the HSE06 gaps were within 0.1 eV of VASP's. Its effect on the slabs is untested.", "warnings": ["Nothing tests how far the two crystals would react in time, or whether this interface could be grown. Other faces, endings or oxygen contents can give very different values."], "substrate": {"formula": "ZnSe", "space_group": "F-43m", "lattice_lengths_A": [5.645, 5.645, 5.645], "face": "(110)", "cells_in_the_ending": 1, "outer_planes_before_relaxing": "ZnSe, ZnSe at 2.0 Å", "on_the_relaxed_bare_face": "each element's outermost atom lies at a depth of 0.0 Å for Se and 0.6 Å for Zn", "hse06_gap_eV": 2.34, "r2scan_rvv10_gap_without_spin_orbit_coupling_eV": 1.87, "spin_orbit_coupling_included": true, "bare_ionisation_energy_eV": 6.18, "bare_electron_affinity_eV": 3.83}, "film": {"formula": "NiAs", "space_group": "P6_3/mmc", "lattice_lengths_A": [3.593, 3.593, 4.999], "face": "(10-10)", "cells_in_the_ending": 1, "outer_planes_before_relaxing": "As, Ni₂ at 1.0 Å, As at 2.1 Å", "on_the_relaxed_bare_face": "each element's outermost atom lies at a depth of 0.0 Å for As and 1.1 Å for Ni", "note": "The lattice lengths are the unstrained crystal's, and the bare levels the strained film's.", "bare_work_function_eV": 4.94}, "fit": "4 cells of NiAs(10-10) on 3 of ZnSe(110), with [1-210] along [1-1-2], in 67.6 Å² and 124 atoms; the film is strained by −2.2% and −3.8% in the plane and +3.3% along its normal", "values": {"electron_barrier_eV": 1.11, "hole_barrier_eV": 1.23, "work_of_separation_J_per_m2": 0.38, "shortest_distance_across_A": 2.54, "interface_dipole_eV": -0.01}, "standard_errors": {}, "definitions": {"electron_barrier_eV": "The substrate's conduction edge less the Fermi level.", "hole_barrier_eV": "The Fermi level less the substrate's valence edge.", "work_of_separation_J_per_m2": "The energy to part the interface into two relaxed slabs, with the film still strained.", "shortest_distance_across_A": "The shortest distance between an atom of the substrate and one of the film.", "interface_dipole_eV": "How far joining raises the film's levels against the substrate's, from where a common vacuum level puts them."}, "search": ["the learned potential PET-MAD, with D3's dispersion, relaxed 32 placings, and has a work of separation of 0.50 J/m² for this one", "ZnSe ends, before relaxing and in one cell of its face, in ZnSe, ZnSe at 2.0 Å", "NiAs ends, before relaxing and in one cell of its face, in As, Ni₂ at 1.0 Å, As at 2.1 Å"], "other_endings": [], "bonding": "shortest distance across 2.54 Å (As–Zn, the film's atom first); contacts within 1.17 times their covalent radii and 0.7 Å of both atoms' shortest: As–Zn 3.0 per nm² at 2.54–2.63 Å, As–Se 1.5 per nm² at 2.75 Å", "structure": {"cell_A": [[3.991, 5.645, 0.0], [-7.983, 5.645, 0.0], [0.0, 0.0, 46.08]], "symbols": "Zn Se Zn Se Zn Se Zn Se Zn Se Zn Se Zn Se Zn Se Zn Se Zn Se Zn Se Zn Se Zn Se Zn Se Zn Se Zn Se Zn Se Zn Se Zn Se Zn Se Zn Se Zn Se Zn Se Zn Se Zn Se Zn Se Zn Se Zn Se Zn Se Zn Se As Ni Ni As As Ni Ni As As Ni Ni As As Ni Ni As As Ni Ni As As Ni Ni As As Ni Ni As As Ni Ni As As Ni Ni As As Ni Ni As As Ni Ni As As Ni Ni As As Ni Ni As As Ni Ni As As Ni Ni As As Ni Ni As", "substrate_atoms": 60, "positions_from_the_learned_potential_A": [[-2.0, 8.88, 7.66], [-3.99, 4.36, 7.03], [-3.99, 5.63, 9.1], [-2.0, 7.05, 9.2], [-1.99, 8.48, 11.2], [-3.99, 9.9, 11.15], [-3.99, 5.64, 13.16], [-2.0, 7.06, 13.16], [-2.0, 8.47, 15.16], [-3.99, 9.88, 15.16], [-3.99, 5.64, 17.16], [-2.0, 7.06, 17.16], [-2.0, 8.47, 19.15], [-3.99, 9.88, 19.15], [-3.97, 5.63, 21.14], [-2.0, 7.07, 21.16], [-1.99, 8.45, 23.19], [-3.95, 9.93, 23.18], [-3.94, 6.04, 24.65], [-1.97, 7.18, 25.25], [1.99, 3.24, 7.66], [-3.99, 10.0, 7.03], [-3.99, 11.28, 9.1], [-5.99, 7.05, 9.2], [2.0, 2.83, 11.2], [0.0, 4.25, 11.15], [0.0, 0.0, 13.16], [-5.99, 7.06, 13.16], [2.0, 2.82, 15.16], [0.0, 4.23, 15.16], [0.0, 0.0, 17.16], [-5.99, 7.06, 17.16], [2.0, 2.82, 19.15], [0.0, 4.23, 19.15], [-7.97, 5.65, 21.14], [-5.96, 7.06, 21.13], [2.03, 2.93, 23.04], [-0.05, 4.19, 23.12], [-7.86, 5.69, 25.19], [-5.96, 7.23, 25.02], [-2.0, 3.24, 7.66], [-0.0, 4.36, 7.03], [0.0, 5.63, 9.1], [2.0, 7.05, 9.2], [-1.99, 2.83, 11.2], [-3.99, 4.25, 11.15], [0.0, 5.64, 13.16], [-2.0, 1.41, 13.16], [-2.0, 2.82, 15.16], [-3.99, 4.23, 15.16], [0.0, 5.64, 17.16], [2.0, 7.06, 17.16], [-2.0, 2.82, 19.15], [-3.99, 4.23, 19.15], [-0.03, 5.64, 21.14], [1.98, 7.03, 21.15], [-2.0, 2.72, 23.18], [-3.96, 4.19, 23.14], [-0.14, 5.59, 25.07], [1.97, 6.9, 25.15], [2.12, 4.85, 39.05], [2.15, 6.94, 37.92], [-3.89, 11.21, 37.92], [-5.86, 6.26, 36.99], [3.12, 6.26, 35.91], [-0.88, 2.73, 34.85], [-6.86, 6.96, 34.85], [-2.87, 10.49, 33.74], [2.12, 4.85, 32.77], [2.12, 6.96, 31.65], [-3.86, 11.2, 31.69], [-5.83, 6.25, 30.64], [3.29, 6.13, 29.51], [1.22, 5.75, 28.61], [-4.98, 9.57, 28.6], [-3.13, 10.64, 27.47], [-1.87, 7.67, 39.05], [-1.84, 9.77, 37.92], [0.1, 8.39, 37.92], [-1.87, 3.43, 36.99], [-0.87, 9.08, 35.91], [-4.87, 5.55, 34.85], [-2.86, 4.14, 34.85], [1.12, 7.67, 33.74], [-1.87, 7.67, 32.77], [-1.86, 9.77, 31.62], [-3.86, 2.73, 31.71], [-1.89, 3.44, 30.61], [-4.66, 3.31, 29.52], [-2.76, 8.58, 28.59], [-0.97, 6.76, 28.57], [-3.03, 2.19, 27.45], [0.13, 2.02, 39.05], [0.15, 4.12, 37.92], [-5.88, 8.39, 37.92], [-3.87, 9.08, 36.99], [1.12, 3.44, 35.91], [1.12, 5.55, 34.85], [-4.86, 9.78, 34.85], [-4.86, 7.67, 33.74], [0.12, 2.02, 32.77], [0.12, 4.15, 31.7], [-5.87, 8.38, 31.64], [-3.86, 9.07, 30.62], [0.93, 3.57, 29.52], [-1.0, 2.59, 28.58], [-6.73, 7.12, 28.65], [-4.7, 7.5, 27.51], [-3.86, 4.85, 39.05], [-3.84, 6.94, 37.92], [-1.89, 5.57, 37.92], [0.12, 6.26, 36.99], [-2.87, 6.26, 35.91], [-2.87, 8.38, 34.85], [-0.87, 6.96, 34.85], [-0.87, 4.85, 33.74], [-3.87, 4.85, 32.77], [-3.86, 6.97, 31.72], [-1.88, 5.56, 31.62], [0.11, 6.28, 30.62], [-3.05, 6.39, 29.51], [-5.02, 5.39, 28.56], [-2.69, 4.32, 28.53], [-0.62, 4.69, 27.42]], "relaxed_positions_A": [[-2.0, 8.88, 7.66], [-3.99, 4.36, 7.03], [-3.99, 5.63, 9.1], [-2.0, 7.05, 9.2], [-1.99, 8.48, 11.2], [-3.99, 9.9, 11.15], [-3.99, 5.64, 13.16], [-2.0, 7.06, 13.16], [-2.0, 8.47, 15.16], [-3.99, 9.88, 15.16], [-3.99, 5.64, 17.16], [-2.0, 7.06, 17.16], [-2.0, 8.47, 19.15], [-3.99, 9.88, 19.15], [-3.97, 5.63, 21.14], [-2.0, 7.07, 21.15], [-1.99, 8.44, 23.18], [-3.94, 9.92, 23.18], [-3.95, 6.02, 24.65], [-1.97, 7.17, 25.24], [1.99, 3.24, 7.66], [-3.99, 10.0, 7.03], [-3.99, 11.28, 9.1], [-5.99, 7.05, 9.2], [2.0, 2.83, 11.2], [0.0, 4.25, 11.15], [0.0, 0.0, 13.16], [-5.99, 7.06, 13.16], [2.0, 2.82, 15.16], [0.0, 4.23, 15.16], [0.0, 0.0, 17.16], [-5.99, 7.06, 17.16], [2.0, 2.82, 19.15], [0.0, 4.23, 19.15], [-7.96, 5.65, 21.15], [-5.96, 7.06, 21.12], [2.02, 2.92, 23.03], [-0.05, 4.19, 23.1], [-7.87, 5.72, 25.17], [-5.97, 7.23, 25.02], [-2.0, 3.24, 7.66], [-0.0, 4.36, 7.03], [0.0, 5.63, 9.1], [2.0, 7.05, 9.2], [-1.99, 2.83, 11.2], [-3.99, 4.25, 11.15], [0.0, 5.64, 13.16], [-2.0, 1.41, 13.16], [-2.0, 2.82, 15.16], [-3.99, 4.23, 15.16], [0.0, 5.64, 17.16], [2.0, 7.06, 17.16], [-2.0, 2.82, 19.15], [-3.99, 4.23, 19.15], [-0.03, 5.64, 21.14], [1.99, 7.03, 21.14], [-2.0, 2.72, 23.18], [-3.97, 4.18, 23.13], [-0.12, 5.62, 25.04], [1.98, 6.92, 25.15], [2.12, 4.85, 39.11], [2.14, 6.95, 37.98], [-3.89, 11.22, 37.98], [-5.87, 6.26, 37.05], [3.12, 6.26, 35.97], [-0.88, 2.74, 34.91], [-6.86, 6.97, 34.91], [-2.87, 10.5, 33.8], [2.12, 4.85, 32.83], [2.13, 6.96, 31.69], [-3.86, 11.19, 31.74], [-5.86, 6.26, 30.65], [3.3, 6.13, 29.54], [1.24, 5.8, 28.6], [-4.99, 9.54, 28.62], [-3.16, 10.65, 27.5], [-1.87, 7.67, 39.11], [-1.85, 9.77, 37.98], [0.1, 8.4, 37.98], [-1.87, 3.44, 37.05], [-0.88, 9.09, 35.97], [-4.87, 5.56, 34.91], [-2.87, 4.15, 34.91], [1.12, 7.67, 33.8], [-1.87, 7.68, 32.83], [-1.85, 9.78, 31.66], [-3.85, 2.73, 31.77], [-1.88, 3.44, 30.63], [-4.65, 3.3, 29.58], [-2.74, 8.61, 28.63], [-0.99, 6.74, 28.59], [-3.13, 2.28, 27.46], [0.12, 2.03, 39.11], [0.15, 4.13, 37.98], [-5.89, 8.4, 37.98], [-3.87, 9.08, 37.05], [1.12, 3.44, 35.97], [1.12, 5.56, 34.91], [-4.86, 9.79, 34.91], [-4.87, 7.67, 33.8], [0.12, 2.03, 32.83], [0.11, 4.16, 31.74], [-5.88, 8.39, 31.7], [-3.87, 9.08, 30.65], [0.92, 3.59, 29.54], [-1.04, 2.56, 28.59], [-6.72, 7.15, 28.63], [-4.61, 7.45, 27.54], [-3.87, 4.85, 39.11], [-3.84, 6.95, 37.98], [-1.9, 5.57, 37.98], [0.12, 6.26, 37.05], [-2.87, 6.26, 35.97], [-2.88, 8.38, 34.91], [-0.87, 6.97, 34.91], [-0.88, 4.85, 33.8], [-3.87, 4.85, 32.83], [-3.88, 6.97, 31.77], [-1.89, 5.57, 31.68], [0.12, 6.27, 30.64], [-3.06, 6.4, 29.57], [-5.05, 5.35, 28.61], [-2.66, 4.37, 28.57], [-0.57, 4.66, 27.44]], "largest_force_eV_per_A": 0.023}, "run_times": ["structure search with the learned potential PET-MAD and D3 (124 atoms): 231 s on 16 vCPUs (AMD EPYC).", "r²SCAN+rVV10 potentials and edges of a bulk crystal in our DFT code (2 atoms): 5 s on 16 vCPUs (Intel Xeon).", "HSE06 band edges of a bulk crystal in our DFT code (2 atoms): 6 s on 16 vCPUs (AMD EPYC).", "r²SCAN+rVV10 relaxation of a slab in our DFT code, 3 runs (60 to 124 atoms): 19 to 333 s each on 16 vCPUs (AMD EPYC).", "r²SCAN+rVV10 single point of a slab in our DFT code, 3 runs (60 to 124 atoms): 55 to 467 s each on 16 vCPUs (AMD EPYC)."]}